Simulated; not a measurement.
{"formula": "Nb2V3Ni", "space_group": "P6_3/mmc", "property": "Bader charges", "method": {"name": "r²SCAN, with Bader's analysis of the density", "program": "our DFT code", "known_error": "In our tests on over 100 crystals, our DFT code's and VASP's mean charges of an element differed by 0.01 e in the median, and by about 0.3 e at most, in perchlorates, where our DFT code's match a calculation with all the electrons."}, "notes": ["A Bader charge is not an oxidation state: in a salt it's usually smaller, and in an alloy it also counts how the atoms share the space.", "Our own script averages the atoms' charges, and gives any maximum of the density on a bond between two like atoms of a non-metal or metalloid to those atoms.", "Electrons between the atoms, as in an electride, count as an atom's unless the density has a maximum there."], "values": {"mean_charges_e": {"Nb": 0.56, "V": 0.09, "Ni": -1.37}, "mean_basin_volumes_Å3": {"Nb": 16.3, "V": 12.8, "Ni": 15.8}}, "structure": {"cell": {"a": 4.93, "c": 8.249}, "sites": [["Nb", "4f", "1/3", "2/3", 0.0583], ["V", "6h", 0.8297, 0.6594, 0.25], ["Ni", "2a", 0, 0, 0]], "relaxed_in": "r²SCAN", "starting_structure": "a guess, made by putting other elements into another crystal's structure, and relaxing or resizing it with learned potentials"}, "ground_state": {"method": "r²SCAN", "program": "our DFT code", "energy_above_hull_meV_per_atom": 23, "magnetic_order": "none"}, "repeats": [{"of": "Bader's analysis", "report": ["The program critic2 divided VASP's r²SCAN density of our DFT code's structure among the atoms by Bader's method.", "Bader charges, in e, as each element's mean: Nb +0.55, V +0.08 and Ni −1.35."]}], "run_times": {"this_property": ["Our DFT code, r²SCAN single point with Bader charges (12 atoms, 600 k-points): 33 s on 4 vCPUs (AMD EPYC)."]}}